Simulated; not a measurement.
{"series": "Adsorption of PH3 on NHx-ended nitrides, beyond DFT", "what_changes": "the nitride", "about": "These values are gathered from the members' own records, and the series may have further members that aren't given here. A pair of members is compared in the methods that have both. The methods disagree on it if two put it in opposite orders, each by more than any stated margin, and it's otherwise too close to tell if one is within that margin. Signs are counted likewise. A percentage is null where the mean size is within the margin. Agreement between methods doesn't show that they're right.", "quantities": [{"quantity": "adsorption energy, in eV", "methods_and_checks": ["Plane-wave PAW DFT, with one adsorbate in a periodic slab's cell. A learned potential proposed the poses, r²SCAN+rVV10 relaxed the best, and the other functionals took its lowest structure, which they relaxed again on metals and left as it was elsewhere, so another form may be lower in them. Each value is for the lowest structure found in which the adsorbate stays whole, counted from the clean slab and the free adsorbate, and is negative for binding. A member that reacted in every start, or in effect in its lowest structure, is missing. Reactions weren't searched for and no barrier was calculated, so a member with no remark on a lower product may be only metastable too. Members can also differ in their cell, as each one's coverage shows, and unlike surfaces in their slab's thickness and in how fully they're ended. The methods beyond DFT are single points on r²SCAN+rVV10's structures. The RPA takes the whole slab and PBEsol's orbitals, and rSE adds renormalised single excitations. A CCSD(T)-corrected value is RPA+rSE's on the slab, or failing that r²SCAN+rVV10's, plus CCSD(T)'s difference from it on a capped cluster."], "members": [{"member": "β-Si₃N₄(0001) with 6.0 NH₂ and 6.0 NH per nm²", "note": "0.7 per nm²; no bond to the surface; in r²SCAN+rVV10 its class is unchecked against measurements; in CCSD(T) its class is unchecked against measurements", "CCSD(T)-corrected": -0.21, "RPA+rSE": -0.22, "RPA": -0.15, "r²SCAN+rVV10": -0.25, "rev-vdW-DF2": -0.21, "RPBE-D3": -0.24, "HSE06-D3": -0.3, "ωB97M-V": -0.26}, {"member": "TiN(111), with a full layer of NH in the places of the next N", "note": "1.1 per nm²; no bond to the surface; in r²SCAN+rVV10 its class is unchecked against measurements; in RPA its class is unchecked against measurements", "RPA": -0.16, "r²SCAN+rVV10": -0.21, "rev-vdW-DF2": -0.2, "vdW-DF2": -0.21}], "agreement": {"margin": 0.05, "all methods": {"on_each_member's_sign": {"agree": 2, "disagree": 0}, "on_each_pair's_order": {"agree": 0, "disagree": 0, "too_close_to_tell": 1}}, "r²SCAN+rVV10 against RPA": {"on_each_member's_sign": {"agree": 2, "disagree": 0}, "on_each_pair's_order": {"agree": 0, "disagree": 0, "too_close_to_tell": 1}, "mean_difference": -0.075, "mean_absolute_difference_as_percent_of_the_mean_size": 48.4, "mean_absolute_difference_in_changes_between_members_as_percent_of_their_mean_size": null}, "rev-vdW-DF2 against RPA": {"on_each_member's_sign": {"agree": 2, "disagree": 0}, "on_each_pair's_order": {"agree": 0, "disagree": 0, "too_close_to_tell": 1}, "mean_difference": -0.05, "mean_absolute_difference_as_percent_of_the_mean_size": 32.3, "mean_absolute_difference_in_changes_between_members_as_percent_of_their_mean_size": null}}}]}